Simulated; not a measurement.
{"material": "Pm-3m CsPbCl₃(110) on R-3m SrCN₂(01-12)", "family": "junctions of semiconductors and insulators", "design": {"substrate": "SrCN2", "film": "CsPbCl3", "fit": 1}, "method": "One abrupt interface between two stoichiometric slabs in vacuum, at 0 K, with the film strained to the substrate. Indices are on the axes of each space group's standard setting. Each crystal was relaxed beforehand in r²SCAN+rVV10 in VASP. The learned potential PET-MAD ranked its faces and endings, and with D3 chose the arrangement, and but for magnetic metals and some other magnets set the film's thinning and inner displacements and each slab's far face, which DFT holds as they are. r²SCAN+rVV10 in our DFT code (PAW, 480 eV, dipole correction) relaxed up to 6 Å on each side of the interface, and the same atoms of each slab alone, for up to three pairs of endings. The values are those of the pair with the highest work of separation less the cost of its two cuts, which is the potential's less what the bare slabs gain in DFT. Band edges are those of the unstrained bulk crystals in HSE06, plus any spin–orbit shift, lined up by the atoms' potentials in each slab's middle, and followed to the interface along any field there. The spin–orbit shifts of CsPbCl₃ are HSE06's own, on that build. They're how far the whole zone's edges move, against the mean potential, when the coupling is turned on. The spin–orbit shifts of SrCN₂ are from r²SCAN in VASP.", "check_against_measurements": {"summary": "The valence offsets were compared with published measurements on 103 pairs, whatever face was measured, and the conduction offsets on 40, many of them derived from measured gaps. They were 0.91 and 0.93 eV off (root mean square). Half of the valence offsets were within 0.38 eV, but 19 missed by over 1 eV, and the worst by 3.9 eV. Sorted afterwards, those with a face that is said to be made neutral by a partly filled plane, or with a warning of a field, did no better than predicting no change, and those with a gap of over 6 eV were about 1.2 eV off. The work and the dipole are unchecked. About a fifth of the library was added after this comparison: most of its magnets, ordered alloys and semimetals, every crystal of over 24 atoms, and those with Pr, Nd or a noble gas.", "properties": {"valence offset": {"bar": "missed, with a mean error in a change of 0.92 eV, against a bar of 0.35 and 1.76 for predicting no change", "least_change_taken_as_resolved": "0.95 eV"}, "conduction offset": {"bar": "missed, with a mean error in a change of 0.70 eV, against a bar of 0.35 and 1.42 for predicting no change", "least_change_taken_as_resolved": "0.95 eV"}}}, "known_limit": "Our DFT code often warns that a k-mesh, which is shifted off Γ, lacks the crystal's symmetry. For 107 bulk crystals with that warning, the HSE06 gaps were within 0.1 eV of VASP's. Its effect on the slabs is untested.", "warnings": ["Nothing tests how far the two crystals would react in time, or whether this interface could be grown. Other faces, endings or oxygen contents can give very different values."], "caution": "Some of these results are doubtful; see the notes after them.", "substrate": {"formula": "SrCN2", "space_group": "R-3m", "lattice_lengths_A": [3.952, 3.952, 15.122], "face": "(01-12)", "cells_in_the_ending": 1, "outer_planes_before_relaxing": "N, SrC at 0.5 Å, N at 1.0 Å", "on_the_relaxed_bare_face": "each element's outermost atom lies at a depth of 0.0 Å for N, 0.4 Å for C and 0.4 Å for Sr", "hse06_gap_eV": 4.41, "r2scan_rvv10_gap_without_spin_orbit_coupling_eV": 3.46, "spin_orbit_coupling_included": true, "bare_ionisation_energy_eV": 5.08, "bare_electron_affinity_eV": 0.67}, "film": {"formula": "CsPbCl3", "space_group": "Pm-3m", "lattice_lengths_A": [5.625, 5.625, 5.625], "face": "(110)", "cells_in_the_ending": 1, "outer_planes_before_relaxing": "Cl, CsPbCl at 2.0 Å (the cut goes through a plane of Cl₂, and leaves it partly filled, with Cl)", "on_the_relaxed_bare_face": "each element's outermost atom lies at a depth of 0.0 Å for Cl, 1.1 Å for Pb and 1.7 Å for Cs", "note": "The lattice lengths are the unstrained crystal's, and the bare levels the strained film's.", "hse06_gap_eV": 1.34, "r2scan_rvv10_gap_without_spin_orbit_coupling_eV": 2.31, "spin_orbit_coupling_included": true, "bare_ionisation_energy_eV": 5.4, "bare_electron_affinity_eV": 4.06}, "fit": "1 cell of CsPbCl₃(110) on 2 of SrCN₂(01-12), with [001] along [01-1-1], in 43.7 Å² and 73 atoms; the film is strained by −0.6% and −1.6% in the plane and +1.1% along its normal", "values": {"valence_offset_eV": 1.42, "conduction_offset_eV": -1.65, "work_of_separation_J_per_m2": 0.44, "shortest_distance_across_A": 2.64, "interface_dipole_eV": 1.74, "alignment": "straddling (type I), with the lower conduction edge in CsPbCl₃ and the higher valence edge in CsPbCl₃"}, "standard_errors": {}, "definitions": {"valence_offset_eV": "The film's valence edge less the substrate's.", "conduction_offset_eV": "The film's conduction edge less the substrate's.", "work_of_separation_J_per_m2": "The energy to part the interface into two relaxed slabs, with the film still strained.", "shortest_distance_across_A": "The shortest distance between an atom of the substrate and one of the film.", "interface_dipole_eV": "How far joining raises the film's levels against the substrate's, from where a common vacuum level puts them."}, "search": ["the learned potential PET-MAD, with D3's dispersion, relaxed 32 placings, and has a work of separation of 0.47 J/m² for this one", "SrCN₂ ends, before relaxing and in one cell of its face, in N, SrC at 0.5 Å, N at 1.0 Å", "CsPbCl₃ ends, before relaxing and in one cell of its face, in Cl, CsPbCl at 2.0 Å (the cut goes through a plane of Cl₂, and leaves it partly filled, with Cl)"], "other_endings": [], "bonding": "shortest distance across 2.64 Å (Pb–N, the film's atom first); contacts within 1.17 times their covalent radii and 0.7 Å of both atoms' shortest: Cl–Sr 4.6 per nm² at 2.94 Å, Cs–N 2.3 per nm² at 3.13 Å, Cs–C 2.3 per nm² at 3.74 Å", "structure": {"cell_A": [[0.0, 5.533, 0.0], [-7.904, 0.0, 0.0], [0.0, 0.0, 50.4]], "symbols": "N Sr C N N Sr C N N Sr C N N Sr C N N Sr C N N Sr C N N Sr C N N Sr C N N Sr C N N Sr C N N Sr C N N Sr C N Cl Cs Pb Cl Cl Cl Cs Pb Cl Cl Cl Cs Pb Cl Cl Cl Cs Pb Cl Cl Cl Cs Pb Cl Cl", "substrate_atoms": 48, "positions_from_the_learned_potential_A": [[-7.9, 2.3, 6.84], [-1.97, 3.84, 7.23], [-3.95, 1.14, 7.19], [-3.95, 5.49, 7.57], [-1.98, 3.76, 9.8], [-3.95, 5.4, 10.23], [-1.98, 2.62, 10.27], [-1.98, 1.5, 10.75], [-0.0, 5.19, 12.87], [-1.98, 1.3, 13.37], [-3.95, 4.07, 13.37], [-3.95, 2.94, 13.88], [-1.98, 1.07, 15.98], [-3.95, 2.71, 16.49], [-1.98, 5.48, 16.49], [-1.98, 4.35, 17.0], [-0.01, 2.51, 19.12], [-1.98, 4.17, 19.63], [-3.96, 1.39, 19.63], [-3.98, 0.28, 20.14], [-1.98, 3.99, 22.25], [-3.94, 0.09, 22.72], [-1.98, 2.84, 22.7], [-1.98, 1.69, 23.13], [-3.95, 2.3, 6.84], [-5.93, 3.84, 7.23], [-7.9, 1.14, 7.19], [-7.9, 5.49, 7.57], [-5.93, 3.76, 9.8], [-7.9, 5.4, 10.23], [-5.93, 2.62, 10.27], [-5.93, 1.5, 10.75], [-3.95, 5.19, 12.87], [-5.93, 1.3, 13.37], [0.0, 4.07, 13.37], [-7.9, 2.94, 13.88], [-5.93, 1.07, 15.98], [0.0, 2.71, 16.49], [-5.93, 5.48, 16.49], [-5.93, 4.35, 17.0], [-3.95, 2.51, 19.12], [-5.93, 4.15, 19.6], [-7.9, 1.39, 19.63], [-7.88, 0.28, 20.15], [-5.93, 3.92, 22.22], [-0.01, 0.09, 22.73], [-5.93, 2.87, 22.84], [-5.93, 1.8, 23.48], [-3.19, 2.64, 43.56], [-1.95, 5.41, 41.89], [-5.62, 2.64, 42.45], [-5.8, 5.4, 41.96], [-0.12, 2.64, 40.47], [-4.33, 2.64, 40.08], [-5.94, 5.41, 38.33], [-1.99, 2.64, 38.33], [-1.99, 5.41, 38.33], [-3.96, 2.64, 36.32], [-0.01, 2.64, 36.32], [-1.99, 5.41, 34.31], [-5.94, 2.64, 34.31], [-5.94, 5.41, 34.31], [-0.01, 2.64, 32.3], [-3.96, 2.64, 32.3], [-5.94, 5.41, 30.29], [-1.99, 2.64, 30.29], [-1.99, 5.41, 30.29], [-4.24, 2.55, 28.49], [-7.63, 2.53, 28.49], [-1.98, 1.52, 26.29], [-5.93, 2.51, 25.93], [-7.77, 4.45, 25.43], [-4.08, 4.44, 25.41]], "relaxed_positions_A": [[-7.9, 2.3, 6.84], [-1.97, 3.84, 7.23], [-3.95, 1.14, 7.19], [-3.95, 5.49, 7.57], [-1.98, 3.76, 9.8], [-3.95, 5.4, 10.23], [-1.98, 2.62, 10.27], [-1.98, 1.5, 10.75], [0.0, 5.19, 12.87], [-1.98, 1.3, 13.37], [-3.95, 4.07, 13.37], [-3.95, 2.94, 13.88], [-1.98, 1.07, 15.98], [-3.95, 2.71, 16.49], [-1.98, 5.48, 16.49], [-1.98, 4.35, 17.0], [-0.01, 2.49, 19.1], [-1.98, 4.16, 19.62], [-3.96, 1.38, 19.61], [-3.99, 0.25, 20.12], [-1.98, 3.98, 22.22], [-3.96, 0.07, 22.71], [-1.98, 2.82, 22.63], [-1.98, 1.66, 23.04], [-3.95, 2.3, 6.84], [-5.93, 3.84, 7.23], [-7.9, 1.14, 7.19], [-7.9, 5.49, 7.57], [-5.93, 3.76, 9.8], [-7.9, 5.4, 10.23], [-5.93, 2.62, 10.27], [-5.93, 1.5, 10.75], [-3.95, 5.19, 12.87], [-5.93, 1.3, 13.37], [0.0, 4.07, 13.37], [-7.9, 2.94, 13.88], [-5.93, 1.07, 15.98], [0.0, 2.71, 16.49], [-5.93, 5.48, 16.49], [-5.93, 4.35, 17.0], [-3.94, 2.49, 19.1], [-5.93, 4.12, 19.6], [-7.89, 1.38, 19.61], [-7.87, 0.25, 20.12], [-5.93, 3.9, 22.19], [0.0, 0.07, 22.71], [-5.93, 2.84, 22.8], [-5.93, 1.77, 23.43], [-3.18, 2.56, 43.51], [-1.94, 5.33, 41.84], [-5.61, 2.56, 42.4], [-5.79, 5.33, 41.9], [-0.11, 2.56, 40.41], [-4.32, 2.56, 40.02], [-5.93, 5.33, 38.28], [-1.98, 2.56, 38.28], [-1.98, 5.33, 38.28], [-3.95, 2.56, 36.27], [-0.0, 2.56, 36.27], [-1.98, 5.33, 34.26], [-5.93, 2.56, 34.26], [-5.93, 5.33, 34.26], [-0.0, 2.56, 32.25], [-3.95, 2.56, 32.25], [-5.93, 5.33, 30.24], [-1.98, 2.56, 30.24], [-1.98, 5.33, 30.24], [-4.24, 2.46, 28.41], [-7.62, 2.46, 28.41], [-1.98, 1.62, 26.17], [-5.93, 2.5, 25.97], [-7.75, 4.5, 25.43], [-4.11, 4.5, 25.42]], "largest_force_eV_per_A": 0.068}, "notes_on_the_results": {"warnings": ["CsPbCl₃'s bare levels, and so the dipole, are those of its partly filled plane, and may be far from a real surface's. So may the line-up, where the crystals hardly bond.", "The joined cell has rearranged, moving an atom of Cl in CsPbCl₃ by 2.3 Å, and another search could end elsewhere.", "The crystals have begun to react or mix, and the values include that. These atoms have lost at least half of their shortest bonds to their own crystal, and are bonded to the other: 1 Cl of CsPbCl₃ (from Pb to Sr).", "The comparison with measurements had no search of the whole zone, and took every spin–orbit shift from r²SCAN, so it doesn't test how the edges of CsPbCl₃ are found here."]}, "run_times": ["structure search with the learned potential PET-MAD and D3 (73 atoms): 255 s on 16 vCPUs (AMD EPYC).", "r²SCAN+rVV10 potentials and edges of a bulk crystal in our DFT code, 2 runs (4 to 5 atoms): 5 to 8 s each on 16 vCPUs (AMD EPYC).", "HSE06 band edges of a bulk crystal in our DFT code, 2 runs (4 to 5 atoms): 6 to 9 s each on 16 vCPUs (AMD EPYC).", "r²SCAN+rVV10 relaxation of a slab in our DFT code, 3 runs (25 to 73 atoms): 44 to 243 s each on 16 vCPUs (Intel Xeon).", "r²SCAN+rVV10 single point of a slab in our DFT code, 3 runs (25 to 73 atoms): 28 to 110 s each on 16 vCPUs (Intel Xeon).", "HSE06 band edges of SrCN₂, at listed points and over the zone, in our DFT code (4 atoms): 12 s on 16 vCPUs (AMD EPYC).", "HSE06 band edges of CsPbCl₃, at listed points and over the zone, in our DFT code (5 atoms): 10 s on 16 vCPUs (AMD EPYC).", "HSE06 band edges of CsPbCl₃ over the zone, without and with spin–orbit coupling, each started from r²SCAN, in our DFT code (5 atoms): 109 s on 16 vCPUs (Intel Xeon)."]}